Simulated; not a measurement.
{"material": "amorphous Si₆₄Mg₂₆Sc₁₀ oxynitride with 14% N", "family": "silicate, aluminate and oxynitride glasses", "design": {"Al": 0, "Mg": 26, "Sr": 0, "La": 0, "Y": 0, "Sc": 10, "Ta": 0, "Ti": 0, "nitrogen": 14}, "nominal_atomic_percent": {"Si": 24.81, "Mg": 10.08, "Sc": 3.88, "O": 52.66, "N": 8.57}, "method": "One small cell of this glass, which a learned potential quenched from the melt. r²SCAN in the DFT code relaxed the atoms without spin, in a cell whose volume the potential had set, and HSE06 was run on the result. A gap lies between a cell's highest filled and lowest empty levels at Γ, so tail and defect states count. The formation energy is from the elements' crystals and O₂ and N₂ molecules, with no correction. The quench is many orders of magnitude faster than any real melt's, and the glass has no hydrogen or pores, so a deposited film may be denser or lighter. This composition may crystallise, unmix or lose nitrogen when it is really melted.", "check_against_measurements": "None of these values has been checked against measurements.", "atoms_in_the_cell": {"Mg": 8, "N": 7, "O": 42, "Sc": 3, "Si": 20}, "shows_crystalline_order": false, "formation_energy_ev_per_atom": -2.665, "r2scan_gap_ev": 3.793, "hse06_gap_ev": 4.801, "relaxation": {"converged": true, "steps": 8, "energy_change_ev": -0.135, "largest_force_left_ev_per_angstrom": 0.061}, "structure_from_the_learned_potential": {"cubic_cell_side_angstrom": 10.105, "positions_angstrom": {"Mg": [[3.664, 9.521, 9.775], [5.806, 4.881, 0.446], [9.717, 3.29, 8.785], [7.794, 1.188, 6.495], [1.901, 9.146, 7.338], [7.236, 8.029, 4.861], [5.396, 6.664, 7.696], [1.068, 4.588, 1.643]], "N": [[3.628, 1.529, 0.57], [6.48, 5.041, 6.886], [5.76, 4.79, 3.947], [9.461, 4.967, 7.503], [8.274, 6.252, 4.241], [9.78, 1.772, 4.622], [6.393, 9.119, 3.209]], "O": [[7.144, 0.835, 8.295], [4.674, 6.168, 9.422], [4.794, 10.051, 5.312], [2.392, 0.433, 8.641], [7.456, 5.174, 9.334], [0.809, 0.098, 1.213], [0.599, 6.474, 5.397], [9.61, 4.427, 0.423], [4.564, 5.908, 1.733], [2.891, 7.93, 0.587], [4.711, 1.274, 3.064], [3.771, 8.789, 3.269], [4.175, 8.759, 7.851], [7.907, 1.156, 2.637], [0.347, 4.363, 3.954], [8.295, 9.551, 5.535], [2.075, 5.167, 7.151], [9.218, 7.057, 0.035], [1.032, 0.156, 6.032], [8.989, 1.573, 10.094], [2.323, 5.357, 0.476], [1.343, 8.397, 3.646], [5.631, 7.659, 5.994], [9.589, 2.002, 7.283], [1.194, 2.43, 9.869], [1.83, 2.738, 6.11], [7.934, 7.149, 7.82], [9.037, 8.891, 2.6], [8.142, 3.696, 3.243], [3.007, 8.147, 5.718], [0.551, 7.404, 7.82], [0.331, 6.325, 2.514], [3.221, 3.02, 8.298], [9.197, 9.327, 8.876], [4.168, 3.977, 5.98], [5.705, 3.145, 1.552], [3.486, 3.668, 2.693], [7.364, 9.659, 0.616], [3.173, 6.208, 3.864], [0.284, 2.616, 2.117], [7.416, 5.595, 1.666], [6.529, 2.642, 5.42]], "Sc": [[0.71, 8.22, 1.701], [6.577, 2.341, 3.364], [9.858, 9.749, 4.43]], "Si": [[5.792, 4.11, 5.688], [4.203, 5.131, 3.14], [4.49, 8.746, 6.268], [0.285, 1.554, 0.858], [7.369, 5.222, 3.32], [9.231, 7.751, 8.615], [2.68, 1.873, 9.335], [9.933, 5.955, 4.039], [7.87, 5.445, 7.675], [0.543, 1.729, 6.091], [9.653, 3.002, 3.548], [8.539, 5.583, 0.43], [2.782, 7.808, 4.113], [4.259, 2.399, 1.82], [8.074, 0.321, 9.454], [0.627, 5.906, 6.939], [3.503, 6.407, 0.446], [2.839, 3.735, 6.889], [7.64, 9.695, 2.251], [4.966, 9.808, 3.662]]}}, "structure_relaxed_by_dft": {"cubic_cell_side_angstrom": 10.105, "positions_angstrom": {"Mg": [[3.633, 9.554, 9.782], [5.799, 4.854, 0.409], [9.72, 3.281, 8.81], [7.824, 1.163, 6.517], [1.939, 9.187, 7.333], [7.242, 8.013, 4.896], [5.314, 6.562, 7.636], [1.054, 4.577, 1.649]], "N": [[3.617, 1.543, 0.58], [6.511, 5.024, 6.861], [5.764, 4.801, 3.94], [9.494, 4.954, 7.523], [8.276, 6.236, 4.246], [9.724, 1.818, 4.699], [6.41, 9.133, 3.254]], "O": [[7.124, 0.778, 8.302], [4.625, 6.1, 9.37], [4.799, 10.049, 5.321], [2.384, 0.494, 8.632], [7.455, 5.184, 9.316], [0.812, 0.07, 1.169], [0.591, 6.44, 5.393], [9.585, 4.429, 0.451], [4.574, 5.897, 1.697], [2.919, 7.91, 0.537], [4.747, 1.283, 3.05], [3.779, 8.808, 3.259], [4.09, 8.795, 7.835], [7.953, 1.141, 2.638], [0.352, 4.349, 3.899], [8.32, 9.525, 5.553], [2.117, 5.214, 7.159], [9.223, 7.051, 0.021], [1.038, 0.193, 6.039], [8.977, 1.552, 10.097], [2.318, 5.327, 0.484], [1.34, 8.403, 3.643], [5.625, 7.663, 6.035], [9.587, 1.983, 7.338], [1.181, 2.448, 9.894], [1.805, 2.781, 6.166], [7.98, 7.148, 7.77], [9.03, 8.882, 2.64], [8.14, 3.701, 3.216], [3.004, 8.161, 5.692], [0.581, 7.416, 7.806], [0.331, 6.335, 2.512], [3.214, 3.079, 8.343], [9.211, 9.321, 8.865], [4.186, 3.996, 6.021], [5.705, 3.131, 1.538], [3.492, 3.682, 2.7], [7.379, 9.641, 0.629], [3.199, 6.233, 3.836], [0.279, 2.559, 2.136], [7.404, 5.62, 1.657], [6.518, 2.632, 5.388]], "Sc": [[0.641, 8.229, 1.73], [6.603, 2.338, 3.332], [9.842, 9.801, 4.456]], "Si": [[5.805, 4.093, 5.67], [4.224, 5.144, 3.112], [4.479, 8.757, 6.272], [0.276, 1.523, 0.852], [7.371, 5.223, 3.308], [9.249, 7.751, 8.601], [2.666, 1.909, 9.354], [9.93, 5.935, 4.028], [7.898, 5.455, 7.652], [0.533, 1.755, 6.136], [9.641, 2.981, 3.551], [8.526, 5.588, 0.422], [2.787, 7.83, 4.09], [4.26, 2.4, 1.834], [8.076, 0.3, 9.453], [0.646, 5.904, 6.947], [3.485, 6.381, 0.417], [2.844, 3.757, 6.913], [7.639, 9.684, 2.266], [4.97, 9.821, 3.674]]}}, "run_times": ["a learned potential's quench at 7 K/ps in LAMMPS, 4 melts to a run, 4 runs (400 to 402 atoms): 4,708 to 4,793 s each on 4 vCPUs (AMD EPYC).", "a learned potential's quench of 6 small cells in LAMMPS (80 atoms): 289 s on 4 vCPUs (AMD EPYC).", "r²SCAN relaxation, 6 runs (80 atoms): 16 to 128 s each on 16 vCPUs (AMD EPYC).", "r²SCAN single point, 6 runs (80 atoms): 7 to 19 s each on 16 vCPUs (AMD EPYC).", "HSE06 single point, 6 runs (80 atoms): 12 to 20 s each on 16 vCPUs (AMD EPYC)."]}